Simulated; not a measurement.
{"material": "Imm2 Cu₂GeTe₃(010) on I4₁/amd ZrSiO₄(100)", "family": "metals on semiconductors and insulators", "design": {"substrate": "ZrSiO4", "film": "Cu2GeTe3", "fit": 1}, "method": "One abrupt interface between two stoichiometric slabs in vacuum, at 0 K, with the film strained to the substrate. Indices are on the axes of each space group's standard setting. Each crystal was relaxed beforehand in r²SCAN+rVV10 in VASP. The learned potential PET-MAD ranked its faces and endings, and with D3 chose the arrangement, and but for magnetic metals and some other magnets set the film's thinning and inner displacements and each slab's far face, which DFT holds as they are. r²SCAN+rVV10 in our DFT code (PAW, 480 eV, dipole correction) relaxed up to 6 Å on each side of the interface, and the same atoms of each slab alone, for up to three pairs of endings. The values are those of the pair with the highest work of separation less the cost of its two cuts, which is the potential's less what the bare slabs gain in DFT. Band edges are those of the unstrained bulk crystals in HSE06, plus any spin–orbit shift from r²SCAN in VASP, lined up by the atoms' potentials in each slab's middle, and followed to the interface along any field there.", "check_against_measurements": {"summary": "The barriers were compared with published measurements on 249 pairs, whatever face was measured and with a pair's two barriers related by its measured gap, and were 0.45 eV off for electrons and 0.53 for holes (root mean square), with the largest misses on wide gaps. Their differences between two substrates under one metal beat predicting none, though for electrons only narrowly without the gaps of over 5 eV, but those between two metals on one substrate didn't: they were 0.44 eV off against 0.38, though 70% of those measured at 0.2 eV or more had the right sign. The works were compared with those of 62 pairs, mostly from liquid drops on ceramics or glass and then raised by 28% (the median by which the solid metals' calculated surface energies exceed their liquids' measured surface tensions), and were 0.76 J/m² too high on average, most of all on nitrides, SiC and diamond, and their differences were worse than predicting none (1.04 against 0.54 J/m²). The dipole is unchecked. Where two metals' barriers were calculated to differ by 0.65 eV or more, the measured difference was typically a third of that, so a ranking of metals is the calculation's, and may not hold in real contacts. The 25 electron barriers that were calculated at 0.6 eV or less, with 1.5 eV or more for holes, were 0.5 eV too low on average. About a fifth of the library was added after this comparison: most of its magnets, ordered alloys and semimetals, every crystal of over 24 atoms, and those with Pr, Nd or a noble gas. Eleven electron barriers with those metals, seven of them Cr's, were then 0.77 eV off, or 0.43 without Cr on BN, which was 2.2 eV too low. Three more were stopped unfinished.", "properties": {"electron barrier": {"bar": "missed, with an error in a change of substrate of 0.63 eV, against a bar of 0.40 and 1.31 for predicting no change", "least_change_taken_as_resolved": "0.65 eV"}, "hole barrier": {"bar": "missed, with an error in a change of substrate of 0.80 eV, against a bar of 0.40 and 1.71 for predicting no change", "least_change_taken_as_resolved": "0.8 eV"}}, "failed": {"a barrier's change between two metals on one substrate": "an error of 0.44 eV, against a bar of 0.40 and 0.38 for predicting no change", "work of separation": "an error in a change of 1.04 J/m², against a bar of 0.45 and 0.54 for predicting no change"}}, "known_limit": "Against measurements of liquid metals on crystals with a gap, this method's works of separation did worse than predicting no change. They are those of ideal, clean faces, and can be many times the measured ones, above all on diamond, SiC and nitrides.", "warnings": ["Nothing tests whether the two crystals would react, or whether this interface could be grown. Other faces, endings or oxygen contents can give very different values."], "substrate": {"formula": "ZrSiO4", "space_group": "I4_1/amd", "lattice_lengths_A": [6.605, 6.605, 5.99], "face": "(100)", "cells_in_the_ending": 1, "outer_planes_before_relaxing": "O₂, Zr₂Si₂O₄ at 1.2 Å, O₂ at 2.4 Å", "hse06_gap_eV": 6.49, "r2scan_rvv10_gap_without_spin_orbit_coupling_eV": 5.27, "spin_orbit_coupling_included": true, "bare_ionisation_energy_eV": 9.01, "bare_electron_affinity_eV": 2.52}, "film": {"formula": "Cu2GeTe3", "space_group": "Imm2", "lattice_lengths_A": [4.28, 12.592, 5.886], "face": "(010)", "cells_in_the_ending": 1, "outer_planes_before_relaxing": "CuTe, GeTe at 2.2 Å", "note": "The lattice lengths are the unstrained crystal's, and the bare levels the strained film's.", "bare_work_function_eV": 4.76}, "fit": "3 cells of Cu₂GeTe₃(010) on 2 of ZrSiO₄(100), with [001] along [001], in 79.1 Å² and 180 atoms; the film is strained by +2.9% and +1.8% in the plane and −1.5% along its normal", "values": {"electron_barrier_eV": 2.57, "hole_barrier_eV": 3.92, "work_of_separation_J_per_m2": 0.54, "shortest_distance_across_A": 2.0, "interface_dipole_eV": -0.33}, "standard_errors": {}, "definitions": {"electron_barrier_eV": "The substrate's conduction edge less the Fermi level.", "hole_barrier_eV": "The Fermi level less the substrate's valence edge.", "work_of_separation_J_per_m2": "The energy to part the interface into two relaxed slabs, with the film still strained.", "shortest_distance_across_A": "The shortest distance between an atom of the substrate and one of the film.", "interface_dipole_eV": "How far joining raises the film's levels against the substrate's, from where a common vacuum level puts them."}, "search": ["the learned potential PET-MAD, with D3's dispersion, relaxed 32 placings, and has a work of separation of 0.60 J/m² for this one", "ZrSiO₄ ends, before relaxing and in one cell of its face, in O₂, Zr₂Si₂O₄ at 1.2 Å, O₂ at 2.4 Å", "Cu₂GeTe₃ ends, before relaxing and in one cell of its face, in CuTe, GeTe at 2.2 Å"], "other_endings": [], "bonding": "shortest distance across 2.00 Å (Cu–O, the film's atom first); contacts within 1.17 times their covalent radii and 0.7 Å of both atoms' shortest: Cu–O 2.5 per nm² at 2.00–2.01 Å, Te–Zr 3.8 per nm² at 3.16–3.40 Å", "structure": {"cell_A": [[5.99, 0.0, 0.0], [0.0, 13.211, 0.0], [0.0, 0.0, 44.8]], "symbols": "O O Zr Zr Si Si O O O O O O O O Zr Zr Si Si O O O O O O O O Zr Zr Si Si O O O O O O O O Zr Zr Si Si O O O O O O O O Zr Zr Si Si O O O O O O O O Zr Zr Si Si O O O O O O O O Zr Zr Si Si O O O O O O O O Zr Zr Si Si O O O O O O O O Zr Zr Si Si O O O O O O O O Zr Zr Si Si O O O O O O O O Zr Zr Si Si O O O O O O O O Zr Zr Si Si O O O O O O Te Cu Ge Te Cu Te Te Cu Ge Te Cu Te Te Cu Ge Te Cu Te Te Cu Ge Te Cu Te Te Cu Ge Te Cu Te Te Cu Ge Te Cu Te", "substrate_atoms": 144, "positions_from_the_learned_potential_A": [[4.75, 3.3, 6.85], [5.73, 13.21, 6.85], [1.43, 13.21, 8.07], [3.07, 3.3, 8.07], [5.96, 3.3, 7.91], [4.52, 13.21, 7.91], [1.11, 2.11, 7.89], [3.39, 1.19, 7.89], [1.11, 4.49, 7.89], [3.39, 5.41, 7.89], [5.5, 13.21, 9.26], [4.98, 3.3, 9.26], [1.9, 13.21, 10.11], [2.59, 3.3, 10.11], [4.51, 3.3, 11.32], [5.97, 13.21, 11.32], [2.99, 13.21, 11.32], [1.51, 3.3, 11.32], [4.06, 5.38, 11.33], [0.44, 4.52, 11.33], [4.06, 1.22, 11.33], [0.44, 2.08, 11.33], [2.57, 3.3, 12.54], [1.92, 0.0, 12.54], [4.92, 3.3, 13.41], [5.57, 0.0, 13.41], [1.5, 0.0, 14.63], [2.99, 3.3, 14.63], [0.0, 3.3, 14.63], [4.49, 0.0, 14.63], [1.07, 2.08, 14.63], [3.42, 1.22, 14.63], [1.07, 4.52, 14.63], [3.42, 5.39, 14.63], [5.57, 0.0, 15.84], [4.92, 3.3, 15.84], [1.92, 0.0, 16.71], [2.57, 3.3, 16.71], [4.49, 3.3, 17.93], [0.0, 0.0, 17.93], [2.99, 0.0, 17.93], [1.5, 3.3, 17.93], [4.07, 5.39, 17.93], [0.42, 4.52, 17.93], [4.07, 1.22, 17.93], [0.42, 2.08, 17.93], [2.57, 3.3, 19.15], [1.92, 0.0, 19.15], [4.92, 3.3, 20.01], [5.57, 0.0, 20.01], [1.5, 0.0, 21.21], [2.99, 3.31, 21.21], [5.98, 3.3, 21.23], [4.49, 0.0, 21.21], [1.06, 2.08, 21.24], [3.42, 1.22, 21.23], [1.06, 4.52, 21.25], [3.43, 5.39, 21.23], [5.56, 0.0, 22.44], [4.9, 3.3, 22.46], [1.94, 13.21, 23.29], [2.57, 3.3, 23.31], [4.45, 3.3, 24.5], [0.01, 13.21, 24.45], [2.95, 0.0, 24.58], [1.5, 3.31, 24.55], [4.09, 5.4, 24.59], [0.38, 4.49, 24.56], [4.06, 1.2, 24.59], [0.41, 2.09, 24.49], [2.57, 3.38, 25.76], [1.85, 6.6, 25.69], [4.75, 9.91, 6.85], [5.73, 6.6, 6.85], [1.43, 6.6, 8.07], [3.07, 9.91, 8.07], [5.96, 9.91, 7.91], [4.52, 6.6, 7.91], [1.11, 8.72, 7.89], [3.39, 7.79, 7.89], [1.11, 11.1, 7.89], [3.39, 12.02, 7.89], [5.5, 6.6, 9.26], [4.98, 9.91, 9.26], [1.9, 6.6, 10.11], [2.59, 9.91, 10.11], [4.51, 9.91, 11.32], [5.97, 6.61, 11.32], [2.99, 6.6, 11.32], [1.51, 9.91, 11.32], [4.06, 11.99, 11.33], [0.44, 11.13, 11.33], [4.06, 7.83, 11.33], [0.44, 8.69, 11.33], [2.57, 9.91, 12.54], [1.92, 6.61, 12.54], [4.92, 9.91, 13.41], [5.57, 6.61, 13.41], [1.5, 6.61, 14.63], [2.99, 9.91, 14.63], [0.0, 9.91, 14.63], [4.49, 6.61, 14.63], [1.07, 8.69, 14.63], [3.42, 7.82, 14.63], [1.07, 11.13, 14.63], [3.42, 11.99, 14.63], [5.57, 6.61, 15.84], [4.92, 9.91, 15.84], [1.92, 6.61, 16.71], [2.57, 9.91, 16.71], [4.49, 9.91, 17.93], [0.0, 6.61, 17.93], [2.99, 6.61, 17.93], [1.5, 9.91, 17.93], [4.07, 11.99, 17.93], [0.42, 11.13, 17.93], [4.07, 7.82, 17.93], [0.42, 8.69, 17.93], [2.57, 9.91, 19.15], [1.92, 6.61, 19.15], [4.92, 9.91, 20.01], [5.57, 6.61, 20.01], [1.5, 6.61, 21.21], [2.98, 9.91, 21.21], [5.98, 9.91, 21.23], [4.49, 6.61, 21.23], [1.06, 8.69, 21.25], [3.43, 7.83, 21.23], [1.06, 11.13, 21.24], [3.42, 11.99, 21.22], [5.57, 6.61, 22.45], [4.9, 9.91, 22.46], [1.96, 6.6, 23.29], [2.57, 9.91, 23.31], [4.45, 9.91, 24.5], [0.04, 6.6, 24.5], [2.99, 6.6, 24.56], [1.5, 9.9, 24.55], [4.06, 12.01, 24.59], [0.41, 11.12, 24.5], [4.09, 7.81, 24.59], [0.38, 8.72, 24.56], [2.57, 9.83, 25.76], [1.8, 13.21, 25.7], [2.73, 8.81, 37.95], [3.76, 6.6, 37.26], [1.38, 8.81, 35.76], [5.77, 6.61, 35.76], [4.2, 6.61, 33.71], [2.86, 8.81, 33.61], [5.82, 6.61, 31.72], [1.18, 8.82, 31.65], [4.44, 6.62, 29.52], [2.76, 8.79, 29.61], [1.62, 9.12, 27.43], [5.72, 10.92, 27.46], [2.73, 13.21, 37.95], [3.76, 11.0, 37.26], [1.38, 0.0, 35.76], [5.77, 11.01, 35.76], [4.2, 11.01, 33.71], [2.86, 0.0, 33.61], [5.84, 11.04, 31.72], [1.24, 0.01, 31.59], [4.3, 11.0, 29.61], [2.67, 0.01, 29.46], [0.88, 0.01, 27.52], [5.72, 2.31, 27.47], [2.73, 4.4, 37.95], [3.76, 2.2, 37.26], [1.38, 4.41, 35.76], [5.77, 2.2, 35.76], [4.2, 2.2, 33.71], [2.86, 4.41, 33.61], [5.84, 2.19, 31.72], [1.18, 4.41, 31.65], [4.3, 2.23, 29.61], [2.76, 4.44, 29.61], [1.64, 4.09, 27.43], [0.19, 6.61, 27.62]], "relaxed_positions_A": [[4.75, 3.3, 6.85], [5.73, 13.21, 6.85], [1.43, 13.21, 8.07], [3.07, 3.3, 8.07], [5.96, 3.3, 7.91], [4.52, 13.21, 7.91], [1.11, 2.11, 7.89], [3.39, 1.19, 7.89], [1.11, 4.49, 7.89], [3.39, 5.41, 7.89], [5.5, 13.21, 9.26], [4.98, 3.3, 9.26], [1.9, 13.21, 10.11], [2.59, 3.3, 10.11], [4.51, 3.3, 11.32], [5.97, 13.21, 11.32], [2.99, 13.21, 11.32], [1.51, 3.3, 11.32], [4.06, 5.38, 11.33], [0.44, 4.52, 11.33], [4.06, 1.22, 11.33], [0.44, 2.08, 11.33], [2.57, 3.3, 12.54], [1.92, 0.0, 12.54], [4.92, 3.3, 13.41], [5.57, 0.0, 13.41], [1.5, 0.0, 14.63], [2.99, 3.3, 14.63], [0.0, 3.3, 14.63], [4.49, 0.0, 14.63], [1.07, 2.08, 14.63], [3.42, 1.22, 14.63], [1.07, 4.52, 14.63], [3.42, 5.39, 14.63], [5.57, 0.0, 15.84], [4.92, 3.3, 15.84], [1.92, 0.0, 16.71], [2.57, 3.3, 16.71], [4.49, 3.3, 17.93], [0.0, 0.0, 17.93], [2.99, 0.0, 17.93], [1.5, 3.3, 17.93], [4.07, 5.39, 17.93], [0.42, 4.52, 17.93], [4.07, 1.22, 17.93], [0.42, 2.08, 17.93], [2.57, 3.3, 19.15], [1.92, 0.0, 19.15], [4.92, 3.3, 20.01], [5.57, 0.0, 20.01], [1.51, -0.0, 21.22], [2.99, 3.31, 21.23], [5.98, 3.3, 21.24], [4.49, 0.0, 21.22], [1.07, 2.09, 21.24], [3.43, 1.23, 21.22], [1.07, 4.52, 21.24], [3.43, 5.39, 21.23], [5.57, 0.01, 22.44], [4.9, 3.3, 22.45], [1.96, 13.22, 23.29], [2.56, 3.32, 23.31], [4.46, 3.32, 24.52], [0.03, 13.22, 24.45], [2.97, 0.02, 24.58], [1.5, 3.32, 24.55], [4.09, 5.4, 24.6], [0.38, 4.5, 24.57], [4.07, 1.23, 24.58], [0.42, 2.1, 24.5], [2.6, 3.36, 25.75], [1.84, 6.59, 25.7], [4.75, 9.91, 6.85], [5.73, 6.6, 6.85], [1.43, 6.6, 8.07], [3.07, 9.91, 8.07], [5.96, 9.91, 7.91], [4.52, 6.6, 7.91], [1.11, 8.72, 7.89], [3.39, 7.79, 7.89], [1.11, 11.1, 7.89], [3.39, 12.02, 7.89], [5.5, 6.6, 9.26], [4.98, 9.91, 9.26], [1.9, 6.6, 10.11], [2.59, 9.91, 10.11], [4.51, 9.91, 11.32], [5.97, 6.61, 11.32], [2.99, 6.6, 11.32], [1.51, 9.91, 11.32], [4.06, 11.99, 11.33], [0.44, 11.13, 11.33], [4.06, 7.83, 11.33], [0.44, 8.69, 11.33], [2.57, 9.91, 12.54], [1.92, 6.61, 12.54], [4.92, 9.91, 13.41], [5.57, 6.61, 13.41], [1.5, 6.61, 14.63], [2.99, 9.91, 14.63], [0.0, 9.91, 14.63], [4.49, 6.61, 14.63], [1.07, 8.69, 14.63], [3.42, 7.82, 14.63], [1.07, 11.13, 14.63], [3.42, 11.99, 14.63], [5.57, 6.61, 15.84], [4.92, 9.91, 15.84], [1.92, 6.61, 16.71], [2.57, 9.91, 16.71], [4.49, 9.91, 17.93], [0.0, 6.61, 17.93], [2.99, 6.61, 17.93], [1.5, 9.91, 17.93], [4.07, 11.99, 17.93], [0.42, 11.13, 17.93], [4.07, 7.82, 17.93], [0.42, 8.69, 17.93], [2.57, 9.91, 19.15], [1.92, 6.61, 19.15], [4.92, 9.91, 20.01], [5.57, 6.61, 20.01], [1.51, 6.61, 21.23], [2.99, 9.9, 21.23], [5.98, 9.91, 21.24], [4.5, 6.61, 21.24], [1.06, 8.69, 21.23], [3.43, 7.83, 21.22], [1.06, 11.13, 21.23], [3.42, 12.0, 21.23], [5.58, 6.61, 22.46], [4.9, 9.91, 22.46], [1.97, 6.62, 23.29], [2.54, 9.9, 23.29], [4.43, 9.92, 24.54], [0.05, 6.63, 24.53], [2.99, 6.61, 24.59], [1.53, 9.92, 24.59], [4.09, 12.04, 24.57], [0.43, 11.14, 24.52], [4.1, 7.81, 24.6], [0.4, 8.74, 24.64], [2.68, 9.93, 25.71], [1.8, 13.23, 25.7], [2.65, 8.83, 37.99], [3.68, 6.63, 37.3], [1.3, 8.84, 35.8], [5.69, 6.63, 35.79], [4.12, 6.63, 33.75], [2.78, 8.83, 33.64], [5.75, 6.64, 31.78], [1.12, 8.83, 31.67], [4.28, 6.61, 29.6], [2.66, 8.83, 29.61], [0.81, 8.79, 27.94], [5.66, 10.99, 27.53], [2.65, 13.23, 37.99], [3.68, 11.03, 37.3], [1.3, 0.03, 35.8], [5.69, 11.04, 35.79], [4.12, 11.04, 33.75], [2.78, 0.03, 33.64], [5.77, 11.04, 31.78], [1.14, 0.01, 31.67], [4.22, 11.04, 29.67], [2.58, 0.04, 29.55], [0.98, 0.0, 27.54], [5.65, 2.24, 27.49], [2.65, 4.43, 37.99], [3.68, 2.22, 37.3], [1.3, 4.43, 35.8], [5.69, 2.23, 35.79], [4.12, 2.23, 33.75], [2.78, 4.43, 33.64], [5.78, 2.2, 31.8], [1.08, 4.43, 31.72], [4.26, 2.23, 29.68], [2.64, 4.39, 29.66], [1.69, 3.79, 27.48], [-0.01, 6.44, 27.68]], "largest_force_eV_per_A": 0.057}, "run_times": ["structure search with the learned potential PET-MAD and D3 (180 atoms): 557 s on 16 vCPUs (AMD EPYC).", "r²SCAN+rVV10 potentials and edges of a bulk crystal in our DFT code (12 atoms): 5 s on 16 vCPUs (AMD EPYC).", "HSE06 band edges of a bulk crystal in our DFT code (12 atoms): 9 s on 16 vCPUs (AMD EPYC).", "r²SCAN+rVV10 relaxation of a slab in our DFT code, 3 runs (36 to 180 atoms): 81 to 2,030 s each on 16 vCPUs (Intel Xeon).", "r²SCAN+rVV10 single point of a slab in our DFT code (180 atoms): 379 s on 60 vCPUs (AMD EPYC).", "r²SCAN+rVV10 single point of a slab in our DFT code, 2 runs (36 to 144 atoms): 134 to 152 s each on 16 vCPUs (AMD EPYC, Intel Xeon)."]}